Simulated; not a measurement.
{"formula": "Ti2Pt9Ge", "space_group": "P4/mmm", "property": "plasma frequency and Fermi velocity", "method": {"name": "r²SCAN", "program": "The DFT code and BoltzTraP2 26.3.1", "known_error": "In our tests on 28 metals, its plasma frequencies missed the measured ones by 13% in the median and were mostly too high, most of all in the magnets Fe and FeSn, at 1.7 and 2.6 times the measured."}, "notes": ["BoltzTraP2 interpolated the bands from 126 irreducible k-points. The sums over the Fermi surface are at 300 K, without spin–orbit coupling. The plasma frequency is Drude's, unscreened. All electrons are taken to have one mean free path λ, which isn't calculated. Correlations that make electrons heavier are left out."], "values": {"plasma_frequency_eV": 2.03, "rms_fermi_velocity_1e5_m_per_s": 2.89, "resistivity_times_mean_free_path_1e-16_ohm_m2": 36.2, "lowest_plasma_frequency_eV": 1.78, "highest_plasma_frequency_eV": 2.15, "resistivity_times_mean_free_path_along_best_axis_1e-16_ohm_m2": 32.4, "resistivity_times_mean_free_path_along_worst_axis_1e-16_ohm_m2": 47.0}, "structure": {"cell": {"a": 3.92, "c": 11.813}, "sites": [["Ti", "2g", 0, 0, 0.3332], ["Pt", "1c", 0.5, 0.5, 0], ["Pt", "2e", 0, 0.5, 0.5], ["Pt", "2h", 0.5, 0.5, 0.3348], ["Pt", "4i", 0, 0.5, 0.1717], ["Ge", "1a", 0, 0, 0]], "relaxed_in": "r²SCAN", "starting_structure": "a guess, made by putting other elements into a known structure and scaling its cell"}, "ground_state": {"method": "r²SCAN", "program": "dft", "energy_above_hull_meV_per_atom": 44, "magnetic_order": "none"}, "notes_on_the_results": {"notes": ["The plasma frequency is 2.15 eV in the ab plane and 1.78 along c, with a root mean square of 2.03. On their own k-mesh, these sums have 0.29 states per eV and atom at the Fermi level.", "The resistivity times λ is 32.4 × 10⁻¹⁶ Ω m² in the ab plane and 47.0 along c, with a harmonic mean of 36.2."]}, "run_times": {"this_property": ["r²SCAN single point with band energies (12 atoms, 256 k-points, bands at 56 k-points): 27 s on 4 vCPUs (Intel Xeon).", "r²SCAN single point with band energies, 2 runs (12 atoms, 256 k-points): 16 s (bands at 126 k-points) and 36 s (bands at 320 k-points) on 16 vCPUs (Intel Xeon).", "BoltzTraP2, band interpolation and Boltzmann transport, 2 runs (12 atoms): 3 s (11 bands, 56 irreducible k-points) and 3 s (12 bands, 126 irreducible k-points) on 4 vCPUs (AMD EPYC).", "Together these used 16 vCPU-minutes."]}}